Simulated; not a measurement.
{"reaction": "Ga(C2H5)3 + SiH2Cl2 → Ga(C2H5)2Cl + SiH2ClCH2CH3", "what": "Exchange of ligands in the gas: C2H5 on Ga changes places with Cl on the Si of SiH2Cl2.", "about": "One reaction of two uncharged molecules in the gas. The first is a precursor for atomic layer or chemical vapour deposition, a fragment of one or the product of its earlier exchanges, and the other a co-reactant, etchant, by-product or radical that it may meet. Such reactions run where doses overlap, and are only analogues of those on a surface. The reaction was listed by rule, so the same pair may react faster in another way, and its molecules may never have been made. Each is taken as a monomer, though some, such as BH3 and many of Al's, dimerise. Formulas show which atoms are joined, and no multiple bonds.", "method": {"program": "PySCF 2.15.1, in Gaussian basis sets with density fitting. Elements beyond Kr have scalar-relativistic core potentials, and lighter ones no relativity.", "search": "The learned potential OrbMol-v2 searched each molecule's shapes, conformers and spins. It sought the path from random guesses with the bonds half made, and by drawing the free molecules together, and followed each saddle down on both sides. Isomers of one complex are taken to interconvert freely.", "structures": "The lowest few forms of each molecule and the lowest path's saddles were relaxed in ωB97X-D3(BJ), in def2-TZVP with def2-SVP on C and H. So were that path's intermediates, and the reactants' complex and the deepest one where the potential binds them by over 34 kJ/mol, in one whole spin. That functional also gave the harmonic vibrations (by finite differences), the dipoles, the Mayer bond orders and the Hirshfeld charges, whose free atoms are spherical, spin-restricted Hartree–Fock ones.", "energies": "Single points on those structures in def2-TZVPD, with no counterpoise correction. ωB97M-V is the main method, and each molecule has the spin that is lowest in it. Open shells are unrestricted, and so is a singlet saddle, pair's complex or molecule with a partly filled d shell, where ωB97X-D3(BJ) finds that lower. Those states were tested for stability only in that functional, from which the others start. The d⁰ molecules of Cr, Ru and Os were tested too, unless a doubt says otherwise, but are taken as open shells only where all four functionals prefer that by 8 kJ/mol or more, since exact exchange favours it. Other singlet molecules are restricted and untested. r²SCAN has no exact exchange, and usually puts barriers too low. Spin–orbit coupling is left out, but for the levels of free O, OH and halogen atoms, which are from separate first-order PBE0 runs in our DFT code.", "CCSD(T)": "On restricted Hartree–Fock orbitals with a frozen core, in def2-TZVPP, plus MP2's change on going to def2-QZVPP. It isn't extrapolated to a complete basis. Transition metals' outer s and p shells, and the d shells of Ga to Br and In to I, are correlated in these valence bases with no counterpoise correction, which overbinds their saddles and complexes (by up to 26 kJ/mol, or 39%, in a few tests in MP2).", "thermal_terms": "Ideal gases at 1 bar, of rigid rotors with unscaled harmonic vibrations, each in one conformer. The entropy of modes under about 100 cm⁻¹ is damped by Grimme's formula. All the methods share these terms.", "rates": "Transition-state theory from the free reactants over each saddle, with Eckart's tunnelling. That is in series with their meeting, as hard spheres 5 Å across, and with the products' parting, by detailed balance with such a meeting (or for a single product, with its falling apart at kT/h). They're forward rates, in the limit of high pressure, with any complex in a steady state. An error of 10 kJ/mol changes one eightfold at 300 °C. The shared entropies' error can be tenfold too, and isn't in the spread."}, "known_errors": ["Against measurements on small molecules, ωB97M-V missed three of our five marks. Its reaction enthalpies are off by 7 kJ/mol on average (8%) in 27 cases with no transition metal, which passed, and by 20 (24%) in 14 with one, which missed. Its 16 rates of abstraction are off threefold on average, which passed. Its 12 other rates are off twentyfold, and their changes between like cases by 106%, which missed. The worst are its only two of transition metals: Ti(NMe2)4 with NH3 is ten million times too slow, for no known reason, and Fe(CO)4 with H2, which changes spin, 20,000 times too fast. Its 20 activation energies are off by 7 kJ/mol (42%), which missed. In that order CCSD(T), which lacks that Ti case, is off by 6%, 16%, elevenfold, eightfold and 21%. Four more cases have no calculated rate. Nearly all the rates are of silanes and germanes, and none is of Mo, W, Ru, Rh or Ir, nor of an exchange between centres, a silylation, an addition to an oxo or a transfer of O.", "In 47 random cases with a rate, most of them small, a separate search from other random starts gave one over ten times higher in 1 (2%), by 300,000 times, and over ten times lower in 2.", "DFT refines only the potential's lowest saddle for a stage, unless that fails. "], "molecules": {"Ga(C2H5)3": {"spin": "singlet", "reacting_bonds": ["Ga–C 1.98 Å, order 1.01"], "charges_e": ["Ga +0.50"], "dipole_D": 0.0, "symmetry_number": 3}, "SiH2Cl2": {"spin": "singlet", "reacting_bonds": ["Si–Cl 2.04 Å, order 1.18"], "charges_e": ["Si +0.35"], "dipole_D": 1.23, "symmetry_number": 2}, "Ga(C2H5)2Cl": {"spin": "singlet", "reacting_bonds": ["Ga–Cl 2.17 Å, order 1.03"], "charges_e": ["Ga +0.51"], "dipole_D": 2.89, "symmetry_number": 2}, "SiH2ClCH2CH3": {"spin": "singlet", "reacting_bonds": ["Si–C 1.86 Å, order 1.08"], "charges_e": ["Si +0.34"], "dipole_D": 1.96, "symmetry_number": 1}}, "reaction_enthalpy_at_298_K_kJ_mol": {"ωB97M-V": -71.9, "PW6B95-D3(BJ)": -74.6, "PBE0-D3(BJ)": -74.1, "r²SCAN-D4": -73.6, "CCSD(T)": -67.1, "range": "7.5 kJ/mol, 10% of their mean size", "signs": "agree"}, "of_which_zero_point_kJ_mol": 3.7, "reaction_entropy_at_298_K_J_mol_K": 9.8, "ωB97M-V_reaction_free_energy_at_1_bar_kJ_mol": {"100 °C": -75.8, "200 °C": -77.2, "300 °C": -78.6, "400 °C": -80.1}, "paths": [{"whole_spin": "singlet", "tries": 208, "path": "The lowest found. A lower one may exist.", "stages": [{"saddle_between": "the reactants' complex and the products' complex, by descents on the potential, whose saddle is like this one", "imaginary_mode_cm-1": "131i", "enthalpy_over_the_free_reactants_at_298_K_kJ_mol": {"ωB97M-V": 76.8, "PW6B95-D3(BJ)": 67.5, "PBE0-D3(BJ)": 68.6, "r²SCAN-D4": 71.5, "range": "9.3 kJ/mol, 13% of their mean size", "signs": "agree"}, "of_which_zero_point_kJ_mol": 9.0, "entropy_at_298_K_J_mol_K": -199.1, "parting": ["Ga–C 2.27 Å, order 0.35", "Si–Cl 2.31 Å, order 0.68"], "forming": ["Ga–Cl 2.33 Å, order 0.55", "Si–C 2.10 Å, order 0.70"], "other_bonds_between_the_two": ["Ga–Si 2.81 Å, order 0.12"], "charge_on_the_first_reactants_atoms_e": 0.18, "structure_Å": "Ga 0.00 0.00 0.00; C -2.11 -0.64 -0.50; H -2.66 -1.38 -1.12; H -1.65 -0.06 -1.33; C -3.10 0.24 0.26; H -3.81 0.75 -0.41; H -2.59 1.01 0.86; H -3.69 -0.37 0.97; C -0.10 1.96 0.10; H -0.69 2.26 0.98; H 0.93 2.31 0.28; C -0.65 2.61 -1.18; H -0.07 2.31 -2.07; H -1.70 2.32 -1.36; H -0.62 3.71 -1.13; C 1.31 -1.15 -0.91; H 1.34 -2.14 -0.44; H 2.30 -0.70 -0.73; C 1.03 -1.26 -2.41; H 1.80 -1.86 -2.93; H 1.01 -0.28 -2.91; H 0.06 -1.75 -2.61; Cl -0.48 -0.93 2.08; Si -1.46 -2.35 0.54; H -1.00 -2.92 -0.75; H -2.85 -2.54 0.99; Cl -0.56 -3.95 1.64"}], "lowest_complexes_found": [{"what": "the products' complex", "enthalpy_over_the_free_reactants_at_298_K_kJ_mol": {"ωB97M-V": -111.1, "PW6B95-D3(BJ)": -112.3, "PBE0-D3(BJ)": -111.7, "r²SCAN-D4": -109.7, "range": "2.6 kJ/mol, 2% of their mean size", "signs": "agree"}, "entropy_at_298_K_J_mol_K": -166.9, "parting": ["Ga–C 4.42 Å, order 0.00", "Si–Cl 3.51 Å, order 0.04"], "forming": ["Ga–Cl 2.21 Å, order 0.92", "Si–C 1.85 Å, order 1.11"], "other_bonds_between_the_two": ["Ga–Cl 2.68 Å, order 0.22"], "charge_on_the_first_reactants_atoms_e": 0.08}]}], "rates": {"°C": [100, 200, 300, 400], "log10_rate_constant_cm3_per_molecule_and_s": {"ωB97M-V": [-27.5, -25.0, -23.3, -22.1], "PW6B95-D3(BJ)": [-26.2, -24.0, -22.5, -21.4], "PBE0-D3(BJ)": [-26.4, -24.1, -22.6, -21.5], "r²SCAN-D4": [-26.8, -24.4, -22.9, -21.7], "range": [1.3, 1.0, 0.8, 0.7]}, "ωB97M-V_log10_chance_per_collision": [-18.0, -15.5, -13.9, -12.7], "ωB97M-V_limited_at_300_°C_by": "a saddle", "ωB97M-V_tunnelling_factor_at_the_highest_saddle": [1.0, 1.0, 1.0, 1.0]}, "run_times": ["search over shapes, conformers and spins, with the learned potential OrbMol-v2, 4 runs (5 to 22 atoms): 13 to 60 s each on 4 vCPUs (AMD EPYC, Intel Xeon).", "ωB97X-D3(BJ) relaxations and vibrations, and single points in four functionals, in PySCF, 2 runs (16 to 22 atoms): 668 to 920 s each on 8 vCPUs (AMD EPYC).", "ωB97X-D3(BJ) relaxations and vibrations, and single points in four functionals, in PySCF, 2 runs (5 to 11 atoms): 66 to 284 s each on 4 vCPUs (AMD EPYC).", "search for a reaction's path, with the learned potential OrbMol-v2, 2 runs (27 atoms): 741 to 1,673 s each on 16 vCPUs (AMD EPYC, Intel Xeon).", "ωB97X-D3(BJ) saddle search and vibrations, and single points in four functionals, in PySCF (27 atoms): 1,794 s on 16 vCPUs (AMD EPYC).", "ωB97X-D3(BJ) relaxation of a complex, its vibrations, and single points in four functionals, in PySCF (27 atoms): 2,338 s on 16 vCPUs (Intel Xeon).", "CCSD(T) in a triple-zeta basis, and MP2 in that and a quadruple-zeta one, in PySCF (22 atoms): 4,328 s on 32 vCPUs (AMD EPYC).", "CCSD(T) in a triple-zeta basis, and MP2 in that and a quadruple-zeta one, in PySCF (5 atoms): 63 s on 4 vCPUs (AMD EPYC).", "CCSD(T) in a triple-zeta basis, and MP2 in that and a quadruple-zeta one, in PySCF (16 atoms): 1,828 s on 16 vCPUs (AMD EPYC).", "CCSD(T) in a triple-zeta basis, and MP2 in that and a quadruple-zeta one, in PySCF (11 atoms): 276 s on 8 vCPUs (AMD EPYC)."]}